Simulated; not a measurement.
{"material": "R-3c LaAlO₃(11-20) on Fd-3m Bi₂Sn₂O₇(110)", "family": "junctions of semiconductors and insulators", "design": {"substrate": "Bi2Sn2O7", "film": "LaAlO3", "fit": 1}, "method": "One abrupt interface between two stoichiometric slabs in vacuum, at 0 K, with the film strained to the substrate. Indices are on the axes of each space group's standard setting. Each crystal was relaxed beforehand in r²SCAN+rVV10 in VASP. The learned potential PET-MAD ranked its faces and endings, and with D3 chose the arrangement, and but for magnetic metals and some other magnets set the film's thinning and inner displacements and each slab's far face, which DFT holds as they are. r²SCAN+rVV10 in our DFT code (PAW, 480 eV, dipole correction) relaxed up to 6 Å on each side of the interface, and the same atoms of each slab alone, for up to three pairs of endings. The values are those of the pair with the highest work of separation less the cost of its two cuts, which is the potential's less what the bare slabs gain in DFT. Band edges are those of the unstrained bulk crystals in HSE06, plus any spin–orbit shift, lined up by the atoms' potentials in each slab's middle, and followed to the interface along any field there. The spin–orbit shifts of Bi₂Sn₂O₇ are HSE06's own, on that build. They're how far the whole zone's edges move, against the mean potential, when the coupling is turned on. The spin–orbit shifts of LaAlO₃ are from r²SCAN in VASP. For LaAlO₃, VASP's first run ended with a residual of over 0.02 in its density, so the shifts are a second's, which left the kinetic energy's density unmixed.", "check_against_measurements": {"summary": "The valence offsets were compared with published measurements on 103 pairs, whatever face was measured, and the conduction offsets on 40, many of them derived from measured gaps. They were 0.91 and 0.93 eV off (root mean square). Half of the valence offsets were within 0.38 eV, but 19 missed by over 1 eV, and the worst by 3.9 eV. Sorted afterwards, those with a face that is said to be made neutral by a partly filled plane, or with a warning of a field, did no better than predicting no change, and those with a gap of over 6 eV were about 1.2 eV off. The work and the dipole are unchecked. About a fifth of the library was added after this comparison: most of its magnets, ordered alloys and semimetals, every crystal of over 24 atoms, and those with Pr, Nd or a noble gas.", "properties": {"valence offset": {"bar": "missed, with a mean error in a change of 0.92 eV, against a bar of 0.35 and 1.76 for predicting no change", "least_change_taken_as_resolved": "0.95 eV"}, "conduction offset": {"bar": "missed, with a mean error in a change of 0.70 eV, against a bar of 0.35 and 1.42 for predicting no change", "least_change_taken_as_resolved": "0.95 eV"}}}, "known_limit": "Our DFT code often warns that a k-mesh, which is shifted off Γ, lacks the crystal's symmetry. For 107 bulk crystals with that warning, the HSE06 gaps were within 0.1 eV of VASP's. Its effect on the slabs is untested.", "warnings": ["Nothing tests how far the two crystals would react in time, or whether this interface could be grown. Other faces, endings or oxygen contents can give very different values."], "caution": "Some of these results are doubtful; see the notes after them.", "substrate": {"formula": "Bi2Sn2O7", "space_group": "Fd-3m", "lattice_lengths_A": [10.61, 10.61, 10.61], "face": "(110)", "cells_in_the_ending": 1, "outer_planes_before_relaxing": "O₂, BiSn at 0.3 Å, O₂ at 0.7 Å, Bi₂Sn₂O₆ at 2.2 Å (the cut goes through a plane of O₄, and leaves it partly filled, with O₂)", "on_the_relaxed_bare_face": "each element's outermost atom lies at a depth of 0.0 Å for O, 0.4 Å for Bi and 0.6 Å for Sn", "hse06_gap_eV": 3.37, "r2scan_rvv10_gap_without_spin_orbit_coupling_eV": 3.09, "spin_orbit_coupling_included": true, "bare_ionisation_energy_eV": 7.21, "bare_electron_affinity_eV": 3.84}, "film": {"formula": "LaAlO3", "space_group": "R-3c", "lattice_lengths_A": [5.35, 5.35, 13.066], "face": "(11-20)", "cells_in_the_ending": 1, "outer_planes_before_relaxing": "O₂, La₂Al₂O at 1.4 Å, O at 1.6 Å, O₄ at 2.8 Å (the cut goes through a plane of O₄, and leaves it partly filled, with O₂)", "on_the_relaxed_bare_face": "each element's outermost atom lies at a depth of 0.0 Å for O, 0.9 Å for La and 1.1 Å for Al", "note": "The lattice lengths are the unstrained crystal's, and the bare levels the strained film's.", "hse06_gap_eV": 5.29, "r2scan_rvv10_gap_without_spin_orbit_coupling_eV": 4.34, "spin_orbit_coupling_included": true, "bare_ionisation_energy_eV": 7.5, "bare_electron_affinity_eV": 2.21}, "fit": "2 cells of LaAlO₃(11-20) on 1 of Bi₂Sn₂O₇(110), with [2-201] along [1-10], in 79.6 Å² and 250 atoms; the film is strained by −0.5% and −0.8% in the plane and +0.4% along its normal", "values": {"valence_offset_eV": 0.45, "conduction_offset_eV": 2.37, "work_of_separation_J_per_m2": 1.24, "shortest_distance_across_A": 1.89, "interface_dipole_eV": 0.73, "alignment": "staggered (type II), with the lower conduction edge in Bi₂Sn₂O₇ and the higher valence edge in LaAlO₃"}, "standard_errors": {}, "definitions": {"valence_offset_eV": "The film's valence edge less the substrate's.", "conduction_offset_eV": "The film's conduction edge less the substrate's.", "work_of_separation_J_per_m2": "The energy to part the interface into two relaxed slabs, with the film still strained.", "shortest_distance_across_A": "The shortest distance between an atom of the substrate and one of the film.", "interface_dipole_eV": "How far joining raises the film's levels against the substrate's, from where a common vacuum level puts them."}, "search": ["the learned potential PET-MAD, with D3's dispersion, relaxed 32 placings of 3 pairs of endings, and has a work of separation of 1.37 J/m² for this one", "Bi₂Sn₂O₇ ends, before relaxing and in one cell of its face, in O₂, BiSn at 0.3 Å, O₂ at 0.7 Å, Bi₂Sn₂O₆ at 2.2 Å (the cut goes through a plane of O₄, and leaves it partly filled, with O₂)", "LaAlO₃ ends, before relaxing and in one cell of its face, in O₂, La₂Al₂O at 1.4 Å, O at 1.6 Å, O₄ at 2.8 Å (the cut goes through a plane of O₄, and leaves it partly filled, with O₂)"], "other_endings": ["in the same DFT with LaAlO₃ ending in O₂, La₂Al₂O at 1.2 Å, O at 1.4 Å, O₄ at 2.6 Å (the cut goes through a plane of O₄, and leaves it partly filled, with O₂), which ranks 0.23 J/m² behind: valence offset +0.38 eV, conduction offset +2.30 eV, dipole +0.78 eV and work of separation 0.87 J/m², with a bare ionisation energy of 7.61 eV for LaAlO₃ and Al–O nearest across (its joined cell's furthest atom, of O, moved 1.65 Å; less sure, for a rearranged joined cell)", "in the same DFT with LaAlO₃ ending in another arrangement of the same planes, which ranks 0.36 J/m² behind: valence offset −0.32 eV, conduction offset +1.60 eV, dipole +0.15 eV and work of separation 0.82 J/m², with a bare ionisation energy of 7.69 eV for LaAlO₃ and O–Sn nearest across (its joined cell's furthest atom, of O, moved 0.70 Å)"], "bonding": "shortest distance across 1.89 Å (Al–O, the film's atom first); contacts within 1.17 times their covalent radii and 0.7 Å of both atoms' shortest: Al–O 2.5 per nm² at 1.89–1.93 Å, O–Sn 1.3 per nm² at 2.02 Å, O–Bi 1.3 per nm² at 2.09 Å", "structure": {"cell_A": [[7.503, 0.0, 0.0], [0.0, 10.61, 0.0], [0.0, 0.0, 53.76]], "symbols": "O O Bi Sn O O Bi Bi Sn Sn O O O O O O O O O O Bi Bi Sn Sn O O O O Bi Bi Sn Sn O O O O O O O O O O Bi Bi Sn Sn O O O O Bi Bi Sn Sn O O O O O O O O O O Bi Bi Sn Sn O O O O Bi Bi Sn Sn O O O O O O O O O O Bi Bi Sn Sn O O O O Bi Bi Sn Sn O O O O O O O O Bi Sn O O O O O La La Al Al O O O O O O La La Al Al O O O O O O La La Al Al O O O O O O La La Al Al O O O O O O La La Al Al O O O O O O La La Al Al O O O O O O La La Al Al O O O O O O La La Al Al O O O O O O La La Al Al O O O O O O La La Al Al O O O O O O La La Al Al O O O O O O La La Al Al O O O O O O La La Al Al O O O O O O La La Al Al O O O", "substrate_atoms": 110, "positions_from_the_learned_potential_A": [[5.67, 8.4, 7.39], [1.16, 7.92, 7.32], [3.98, 9.72, 7.7], [7.35, 9.35, 7.87], [1.33, 0.12, 8.07], [5.92, 0.25, 8.13], [1.62, 6.99, 9.14], [5.4, 6.33, 9.82], [1.73, 1.24, 9.67], [5.66, 1.37, 9.78], [3.43, 8.52, 9.38], [7.38, 5.56, 9.74], [7.47, 2.26, 9.69], [3.71, 0.93, 9.26], [0.13, 8.5, 9.7], [4.08, 4.67, 9.59], [1.6, 10.59, 11.24], [2.17, 2.69, 11.07], [5.25, 2.57, 11.32], [5.96, 10.57, 11.18], [0.25, 4.08, 11.41], [3.64, 9.12, 11.61], [7.49, 9.26, 11.59], [3.76, 3.96, 11.48], [5.96, 7.95, 11.9], [5.23, 5.38, 11.86], [2.2, 5.23, 11.92], [1.6, 8.02, 11.93], [5.63, 1.33, 13.42], [1.88, 1.33, 13.42], [5.63, 6.63, 13.42], [1.88, 6.63, 13.42], [0.0, 2.65, 13.42], [3.75, 0.0, 13.42], [3.75, 7.49, 13.42], [0.0, 5.77, 13.42], [3.75, 3.12, 13.42], [0.0, 10.15, 13.42], [5.3, 5.31, 14.96], [5.95, 7.96, 14.96], [1.55, 7.96, 14.96], [2.2, 5.31, 14.96], [3.75, 9.28, 15.29], [0.0, 3.98, 15.29], [3.75, 3.98, 15.29], [0.0, 9.28, 15.29], [2.2, 2.65, 15.62], [1.55, 0.0, 15.62], [5.95, 0.0, 15.62], [5.3, 2.65, 15.62], [1.88, 6.63, 17.17], [5.63, 6.63, 17.17], [1.88, 1.33, 17.17], [5.63, 1.33, 17.17], [3.75, 7.96, 17.17], [0.0, 5.31, 17.17], [0.0, 2.19, 17.17], [3.75, 0.46, 17.17], [0.0, 8.42, 17.17], [3.75, 4.84, 17.17], [1.55, 0.0, 18.72], [2.2, 2.65, 18.72], [5.3, 2.65, 18.72], [5.95, 0.0, 18.72], [0.0, 3.98, 19.04], [3.75, 9.28, 19.04], [0.0, 9.28, 19.04], [3.75, 3.98, 19.04], [5.95, 7.96, 19.37], [5.3, 5.31, 19.37], [2.2, 5.31, 19.37], [1.55, 7.96, 19.37], [5.76, 1.14, 20.94], [2.06, 1.51, 20.79], [5.63, 6.62, 20.91], [1.85, 6.62, 20.88], [0.15, 2.62, 20.89], [3.87, 10.46, 21.0], [3.75, 7.47, 21.04], [7.48, 5.77, 20.96], [3.69, 3.16, 20.94], [7.36, 10.1, 20.95], [5.26, 5.44, 22.58], [6.08, 7.87, 22.57], [1.5, 8.08, 22.3], [2.22, 5.22, 22.3], [3.44, 8.95, 22.77], [0.28, 4.16, 22.8], [3.77, 4.03, 22.84], [7.49, 9.34, 22.86], [2.15, 2.69, 23.04], [1.63, 10.53, 23.19], [6.02, 0.12, 23.13], [5.33, 2.77, 23.12], [2.34, 6.02, 25.55], [5.96, 6.7, 24.44], [1.83, 1.39, 24.54], [5.68, 1.47, 24.57], [3.5, 7.5, 24.56], [0.41, 5.73, 24.39], [0.04, 2.25, 24.83], [3.73, 1.32, 25.15], [7.24, 8.65, 24.82], [3.52, 4.52, 24.79], [1.64, 10.6, 26.04], [5.83, 0.26, 26.18], [3.73, 9.77, 26.38], [7.43, 9.73, 26.55], [7.42, 8.2, 27.8], [3.56, 8.14, 27.87], [3.65, 5.58, 46.44], [7.37, 5.57, 46.41], [1.76, 9.06, 45.61], [1.76, 6.53, 45.47], [5.5, 6.52, 45.45], [3.61, 9.39, 45.35], [7.41, 9.38, 45.34], [5.5, 9.1, 45.46], [7.42, 7.84, 44.21], [3.54, 5.18, 43.92], [3.59, 7.88, 44.16], [7.46, 5.13, 43.87], [5.51, 6.56, 42.83], [5.49, 9.22, 42.71], [1.76, 9.2, 42.68], [7.38, 6.59, 42.72], [3.63, 6.58, 42.72], [1.75, 6.62, 42.61], [3.71, 5.26, 41.35], [7.29, 7.98, 41.45], [7.31, 5.34, 41.27], [3.72, 7.9, 41.37], [1.75, 9.23, 40.16], [1.75, 6.58, 40.04], [5.5, 6.58, 40.03], [3.63, 9.23, 40.03], [7.38, 9.23, 40.03], [5.5, 9.23, 39.9], [7.47, 7.85, 38.75], [3.54, 5.3, 38.74], [3.54, 7.96, 38.63], [7.47, 5.2, 38.63], [5.5, 6.58, 37.48], [5.5, 9.23, 37.35], [1.75, 9.23, 37.34], [7.38, 6.58, 37.34], [3.63, 6.58, 37.34], [1.75, 6.58, 37.21], [3.72, 5.2, 36.06], [7.29, 7.96, 36.06], [7.29, 5.3, 35.95], [3.72, 7.85, 35.94], [1.75, 9.23, 34.79], [1.75, 6.58, 34.66], [5.5, 6.58, 34.65], [3.63, 9.23, 34.66], [7.38, 9.23, 34.66], [5.5, 9.23, 34.52], [7.48, 7.9, 33.33], [3.52, 5.31, 33.4], [3.53, 7.96, 33.28], [7.5, 5.26, 33.36], [5.51, 6.56, 32.2], [5.5, 9.16, 31.96], [1.75, 9.19, 32.0], [7.38, 6.56, 31.96], [3.63, 6.57, 31.95], [1.75, 6.58, 31.84], [3.71, 5.13, 30.78], [7.26, 7.82, 30.57], [7.29, 5.12, 30.8], [3.76, 7.83, 30.59], [1.75, 9.22, 29.55], [1.75, 6.66, 29.06], [5.48, 6.67, 28.86], [3.66, 4.07, 29.33], [7.38, 9.26, 29.4], [5.51, 3.71, 29.09], [3.58, 5.42, 28.13], [7.41, 5.48, 28.21], [3.65, 0.27, 46.44], [7.37, 0.26, 46.41], [1.76, 3.75, 45.61], [1.76, 1.22, 45.47], [5.5, 1.22, 45.45], [3.61, 4.09, 45.35], [7.41, 4.07, 45.34], [5.5, 3.8, 45.46], [7.42, 2.53, 44.21], [3.54, 10.48, 43.92], [3.59, 2.58, 44.16], [7.46, 10.43, 43.87], [5.51, 1.26, 42.83], [5.49, 3.91, 42.71], [1.76, 3.89, 42.68], [7.38, 1.28, 42.72], [3.63, 1.27, 42.72], [1.75, 1.32, 42.61], [3.71, 10.56, 41.35], [7.29, 2.68, 41.45], [7.31, 0.04, 41.27], [3.72, 2.6, 41.37], [1.75, 3.92, 40.16], [1.75, 1.27, 40.04], [5.5, 1.27, 40.03], [3.63, 3.93, 40.03], [7.38, 3.93, 40.03], [5.5, 3.93, 39.9], [7.47, 2.55, 38.75], [3.54, 10.61, 38.74], [3.54, 2.65, 38.63], [7.47, 10.5, 38.63], [5.5, 1.27, 37.48], [5.5, 3.93, 37.35], [1.75, 3.93, 37.34], [7.38, 1.27, 37.34], [3.63, 1.27, 37.34], [1.75, 1.27, 37.21], [3.72, 10.5, 36.06], [7.29, 2.65, 36.06], [7.29, 10.61, 35.95], [3.72, 2.55, 35.94], [1.75, 3.92, 34.79], [1.75, 1.27, 34.66], [5.5, 1.27, 34.65], [3.63, 3.93, 34.66], [7.38, 3.93, 34.66], [5.5, 3.93, 34.52], [7.45, 2.6, 33.33], [3.55, 0.03, 33.42], [3.55, 2.66, 33.26], [7.47, 10.58, 33.37], [5.5, 1.31, 32.08], [5.5, 3.93, 31.98], [1.75, 3.96, 31.96], [7.38, 1.26, 32.01], [3.63, 1.27, 32.01], [1.76, 1.3, 31.92], [3.68, 10.5, 30.78], [7.34, 2.52, 30.51], [7.32, 10.49, 30.8], [3.68, 2.52, 30.48], [1.75, 3.74, 29.26], [1.76, 1.23, 29.44], [5.52, 1.2, 29.36], [3.63, 9.24, 29.38], [7.35, 4.09, 29.34], [5.51, 9.3, 29.33], [3.59, 0.23, 28.18], [7.48, 0.22, 28.27]], "relaxed_positions_A": [[5.67, 8.4, 7.39], [1.16, 7.92, 7.32], [3.98, 9.72, 7.7], [7.35, 9.35, 7.87], [1.33, 0.12, 8.07], [5.92, 0.25, 8.13], [1.62, 6.99, 9.14], [5.4, 6.33, 9.82], [1.73, 1.24, 9.67], [5.66, 1.37, 9.78], [3.43, 8.52, 9.38], [7.38, 5.56, 9.74], [7.47, 2.26, 9.69], [3.71, 0.93, 9.26], [0.13, 8.5, 9.7], [4.08, 4.67, 9.59], [1.6, 10.59, 11.24], [2.17, 2.69, 11.07], [5.25, 2.57, 11.32], [5.96, 10.57, 11.18], [0.25, 4.08, 11.41], [3.64, 9.12, 11.61], [7.49, 9.26, 11.59], [3.76, 3.96, 11.48], [5.96, 7.95, 11.9], [5.23, 5.38, 11.86], [2.2, 5.23, 11.92], [1.6, 8.02, 11.93], [5.63, 1.33, 13.42], [1.88, 1.33, 13.42], [5.63, 6.63, 13.42], [1.88, 6.63, 13.42], [0.0, 2.65, 13.42], [3.75, 0.0, 13.42], [3.75, 7.49, 13.42], [0.0, 5.77, 13.42], [3.75, 3.12, 13.42], [0.0, 10.15, 13.42], [5.3, 5.31, 14.96], [5.95, 7.96, 14.96], [1.55, 7.96, 14.96], [2.2, 5.31, 14.96], [3.75, 9.28, 15.29], [0.0, 3.98, 15.29], [3.75, 3.98, 15.29], [0.0, 9.28, 15.29], [2.2, 2.65, 15.62], [1.55, 0.0, 15.62], [5.95, 0.0, 15.62], [5.3, 2.65, 15.62], [1.88, 6.63, 17.17], [5.63, 6.63, 17.17], [1.88, 1.33, 17.17], [5.63, 1.33, 17.17], [3.75, 7.96, 17.17], [0.0, 5.31, 17.17], [0.0, 2.19, 17.17], [3.75, 0.46, 17.17], [0.0, 8.42, 17.17], [3.75, 4.84, 17.17], [1.55, 0.0, 18.72], [2.2, 2.65, 18.72], [5.3, 2.65, 18.72], [5.95, 0.0, 18.72], [0.0, 3.98, 19.04], [3.75, 9.28, 19.04], [0.0, 9.28, 19.04], [3.75, 3.98, 19.04], [5.95, 7.96, 19.37], [5.3, 5.31, 19.37], [2.2, 5.31, 19.37], [1.55, 7.96, 19.37], [5.76, 1.14, 20.97], [2.06, 1.51, 20.84], [5.64, 6.62, 20.92], [1.85, 6.61, 20.89], [0.16, 2.61, 20.86], [3.89, 10.43, 20.99], [3.76, 7.46, 21.02], [7.49, 5.77, 20.92], [3.69, 3.17, 20.93], [7.36, 10.09, 20.93], [5.28, 5.43, 22.57], [6.09, 7.87, 22.56], [1.52, 8.07, 22.29], [2.21, 5.22, 22.3], [3.46, 8.9, 22.81], [0.26, 4.17, 22.83], [3.78, 4.04, 22.84], [7.5, 9.34, 22.84], [2.16, 2.69, 23.01], [1.63, 10.55, 23.13], [6.04, 0.14, 23.1], [5.33, 2.76, 23.07], [2.45, 5.96, 25.69], [6.03, 6.73, 24.49], [1.82, 1.39, 24.51], [5.68, 1.49, 24.54], [3.54, 7.45, 24.58], [0.4, 5.69, 24.4], [0.04, 2.28, 24.78], [3.72, 1.31, 25.05], [7.27, 8.65, 24.79], [3.56, 4.47, 24.81], [1.62, 10.6, 25.96], [5.83, 0.24, 26.09], [3.71, 9.76, 26.35], [7.43, 9.75, 26.52], [7.38, 8.22, 27.76], [3.51, 8.16, 27.81], [3.61, 5.62, 46.42], [7.33, 5.61, 46.38], [1.72, 9.1, 45.58], [1.72, 6.57, 45.45], [5.47, 6.57, 45.42], [3.57, 9.44, 45.33], [7.37, 9.42, 45.31], [5.46, 9.15, 45.43], [7.39, 7.88, 44.19], [3.5, 5.22, 43.89], [3.55, 7.93, 44.13], [7.43, 5.17, 43.84], [5.47, 6.61, 42.8], [5.46, 9.26, 42.68], [1.73, 9.24, 42.66], [7.34, 6.63, 42.69], [3.6, 6.62, 42.69], [1.72, 6.67, 42.58], [3.67, 5.3, 41.33], [7.25, 8.03, 41.43], [7.27, 5.39, 41.25], [3.68, 7.95, 41.35], [1.72, 9.27, 40.14], [1.71, 6.62, 40.01], [5.47, 6.62, 40.0], [3.59, 9.28, 40.01], [7.34, 9.28, 40.01], [5.47, 9.28, 39.87], [7.43, 7.9, 38.72], [3.5, 5.35, 38.72], [3.51, 8.0, 38.61], [7.43, 5.24, 38.6], [5.47, 6.62, 37.45], [5.47, 9.28, 37.32], [1.71, 9.28, 37.31], [7.34, 6.62, 37.32], [3.59, 6.62, 37.32], [1.72, 6.62, 37.19], [3.68, 5.24, 36.03], [7.25, 8.0, 36.03], [7.26, 5.35, 35.92], [3.68, 7.9, 35.92], [1.72, 9.27, 34.77], [1.71, 6.62, 34.64], [5.47, 6.62, 34.63], [3.59, 9.28, 34.63], [7.34, 9.28, 34.63], [5.47, 9.28, 34.5], [7.44, 7.95, 33.27], [3.48, 5.34, 33.33], [3.49, 8.0, 33.23], [7.46, 5.3, 33.3], [5.46, 6.6, 32.13], [5.46, 9.21, 31.93], [1.72, 9.25, 31.98], [7.33, 6.6, 31.91], [3.6, 6.63, 31.9], [1.72, 6.63, 31.76], [3.68, 5.23, 30.64], [7.21, 7.86, 30.51], [7.25, 5.18, 30.73], [3.72, 7.89, 30.54], [1.71, 9.26, 29.5], [1.69, 6.71, 29.1], [5.45, 6.7, 28.86], [3.61, 4.11, 29.24], [7.33, 9.31, 29.35], [5.46, 3.78, 29.02], [3.52, 5.42, 27.95], [7.37, 5.53, 28.14], [3.61, 0.32, 46.42], [7.33, 0.3, 46.38], [1.72, 3.8, 45.58], [1.72, 1.27, 45.45], [5.47, 1.26, 45.42], [3.57, 4.13, 45.33], [7.37, 4.12, 45.31], [5.46, 3.84, 45.43], [7.39, 2.58, 44.19], [3.5, 10.53, 43.89], [3.55, 2.62, 44.13], [7.43, 10.48, 43.84], [5.47, 1.3, 42.8], [5.46, 3.96, 42.68], [1.73, 3.94, 42.66], [7.34, 1.33, 42.69], [3.6, 1.32, 42.69], [1.72, 1.36, 42.58], [3.67, 10.61, 41.33], [7.25, 2.72, 41.43], [7.27, 0.08, 41.25], [3.68, 2.64, 41.35], [1.72, 3.97, 40.14], [1.71, 1.32, 40.01], [5.47, 1.32, 40.0], [3.59, 3.97, 40.01], [7.34, 3.97, 40.01], [5.47, 3.97, 39.87], [7.43, 2.59, 38.72], [3.5, 10.66, 38.72], [3.51, 2.7, 38.61], [7.43, 10.55, 38.6], [5.47, 1.32, 37.45], [5.47, 3.97, 37.32], [1.71, 3.97, 37.31], [7.34, 1.32, 37.32], [3.59, 1.32, 37.32], [1.72, 1.32, 37.19], [3.68, 10.55, 36.03], [7.25, 2.7, 36.03], [7.26, 10.65, 35.92], [3.68, 2.59, 35.92], [1.72, 3.97, 34.77], [1.71, 1.32, 34.64], [5.47, 1.32, 34.63], [3.59, 3.97, 34.63], [7.34, 3.97, 34.63], [5.47, 3.97, 34.5], [7.42, 2.66, 33.27], [3.51, 0.06, 33.36], [3.51, 2.71, 33.21], [7.43, 10.62, 33.32], [5.46, 1.36, 32.03], [5.46, 3.99, 31.95], [1.71, 4.01, 31.93], [7.34, 1.31, 31.97], [3.59, 1.33, 31.97], [1.72, 1.35, 31.85], [3.65, 10.57, 30.71], [7.29, 2.58, 30.44], [7.27, 10.54, 30.74], [3.65, 2.59, 30.43], [1.71, 3.8, 29.2], [1.73, 1.28, 29.39], [5.48, 1.26, 29.34], [3.59, 9.29, 29.33], [7.31, 4.13, 29.28], [5.47, 9.34, 29.25], [3.55, 0.27, 28.11], [7.45, 0.26, 28.2]], "largest_force_eV_per_A": 0.064}, "notes_on_the_results": {"warnings": ["Bi₂Sn₂O₇'s bare levels, and so the dipole, are those of its partly filled plane, and may be far from a real surface's. So may the line-up, where the crystals hardly bond.", "LaAlO₃'s bare levels, and so the dipole, are those of its partly filled plane, and may be far from a real surface's. So may the line-up, where the crystals hardly bond.", "The joined cell has rearranged, moving an atom of O in Bi₂Sn₂O₇ by 2.2 Å, and another search could end elsewhere.", "The crystals have begun to react or mix, and the values include that. These atoms have lost at least half of their shortest bonds to their own crystal, and are bonded to the other: 1 Bi of Bi₂Sn₂O₇ (from O to O) and 1 O of Bi₂Sn₂O₇ (from Sn to Al).", "The comparison with measurements had no search of the whole zone, and took every spin–orbit shift from r²SCAN, so it doesn't test how the edges of Bi₂Sn₂O₇ and LaAlO₃ are found here."]}, "run_times": ["structure search with the learned potential PET-MAD and D3 (250 atoms): 1,787 s on 16 vCPUs (Intel Xeon).", "r²SCAN+rVV10 potentials and edges of a bulk crystal in our DFT code, 2 runs (10 to 22 atoms): 9 to 18 s each on 16 vCPUs (AMD EPYC, Intel Xeon).", "HSE06 band edges of a bulk crystal in our DFT code (22 atoms): 12 s on 60 vCPUs (AMD EPYC).", "HSE06 band edges of a bulk crystal in our DFT code (10 atoms): 6 s on 16 vCPUs (AMD EPYC).", "r²SCAN+rVV10 relaxation of a slab in our DFT code, 7 runs (110 to 250 atoms): 79 to 1,390 s each on 16 vCPUs (AMD EPYC).", "r²SCAN+rVV10 single point of a slab in our DFT code, 7 runs (110 to 250 atoms): 76 to 421 s each on 16 vCPUs (AMD EPYC, Intel Xeon).", "HSE06 band edges of Bi₂Sn₂O₇, at listed points and over the zone, in our DFT code (22 atoms): 24 s on 16 vCPUs (AMD EPYC).", "HSE06 band edges of Bi₂Sn₂O₇ over the zone, without and with spin–orbit coupling, each started from r²SCAN, in our DFT code (22 atoms): 488 s on 16 vCPUs (Intel Xeon).", "HSE06 band edges of LaAlO₃, at listed points and over the zone, in our DFT code (10 atoms): 15 s on 16 vCPUs (AMD EPYC)."]}